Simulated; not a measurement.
{"formula": "SrPtGa2", "space_group": "Cmcm", "property": "orbital make-up of the electronic states", "method": {"name": "r²SCAN, with Löwdin's projections of the states", "program": "our DFT code", "known_error": "In our tests on 61 crystals, our DFT code and VASP agreed within 0.05 eV on a centre and 1 point on a share nine times in ten, but another choice of orbitals often changes a share by 10 to 60% of itself, and typically moves a centre by 0.1 eV, or by 0.3 for an early metal's d and 0.7 for a metal's p."}, "notes": ["Our DFT code projects the states on free atoms' orbitals, made orthogonal by Löwdin's method, and our own script averages over energy, so counts and shares are approximate.", "A shell's centre is the mean energy of the middle 80% of its filled states, over all its element's atoms, and its marks are the means around their 10% and 90% points. Its count includes its share of the bonds, so a formally empty shell has one too.", "Energies are from the Fermi level, and states are counted down to −12 eV, or −17 for Ga 4s and Ga 4p. A shell may have gaps between its marks, so its centre is a mean and needn't be a level. Weight in a distant band can pull a mark far out, and the centre too.", "Densities of states are of both spins, and are converged to about 5%, except beside narrow peaks and in dips. Those at the Fermi level are averaged over about 0.1 eV, so beside a steep edge they take in its tail.", "The rest of the states lies in shells that aren't named, such as most elements' outer s, or in no orbital, as between the atoms. Most metals' empty p shells aren't projected on, so their neighbours' counts and shares take in part of that weight.", "The empty d shell of Sr is projected on for the shares, and not for the counts.", "The d shell of Sr is wide enough to take in part of the neighbours' states, so its weight at the Fermi level can be too high.", "These states are calculated without spin–orbit coupling, which would split Pt 5d."], "values": {"filled_shells": {"Pt 5d": {"electrons_per_atom": 9.1, "centre_eV": -3.51, "lower_mark_eV": -5.0, "upper_mark_eV": -2.2}, "Ga 4s": {"electrons_per_atom": 1.3, "centre_eV": -6.42, "lower_mark_eV": -8.7, "upper_mark_eV": -1.7}, "Ga 4p": {"electrons_per_atom": 2.3, "centre_eV": -2.71, "lower_mark_eV": -6.6, "upper_mark_eV": -0.4}}, "states_at_the_fermi_level_per_eV_per_atom": 0.47, "mean_states_per_eV_per_atom_in_ranges_from_the_fermi_level": {"−1.5 to 0 eV": 0.47, "−0.3 to 0 eV": 0.48, "0 to 0.3 eV": 0.47, "0 to 1.5 eV": 0.41}, "shares_at_the_fermi_level_percent": {"Ga 4p": 52, "Sr 4d": 24, "Pt 5d": 13, "Ga 4s": 5, "the rest": 7}, "states_at_the_fermi_level_per_eV_per_atom_of_its_element": {"Sr 4d": 0.44, "Pt 5d": 0.24, "Ga 4s": 0.05, "Ga 4p": 0.49}}, "structure": {"cell": {"a": 4.454, "b": 17.913, "c": 4.38}, "sites": [["Sr", "4c", 0, 0.1078, 0.25], ["Pt", "4c", 0, 0.3224, 0.25], ["Ga", "4c", 0, 0.4624, 0.25], ["Ga", "4c", 0, 0.751, 0.25]], "relaxed_in": "r²SCAN", "starting_structure": "a guess, made by putting other elements into another crystal's structure, and relaxing or resizing it with learned potentials"}, "ground_state": {"method": "r²SCAN", "program": "our DFT code", "energy_above_hull_meV_per_atom": 0, "magnetic_order": "none"}, "notes_on_the_results": {"notes": ["Within 1.5 eV of the Fermi level the density of states, per eV and atom and averaged over about 0.1 eV, is highest (0.53) at −0.75 eV. Within 1.5 eV of the Fermi level it is lowest (0.30) at the upper end of that range."]}, "run_times": {"this_property": ["Our DFT code, r²SCAN single point with density of states, 2 runs (8 atoms, 8×8×8 k-mesh, 15×15×15 k-mesh for the density of states): 29 to 39 s each on 16 vCPUs (AMD EPYC).", "Of these, the runs added for the analysis of the shells (methods run: r²SCAN) used 10 vCPU-minutes.", "Of these, the runs added for the analysis of the Fermi level (methods run: r²SCAN) used 7.7 vCPU-minutes.", "A calculation may also rest on runs that weren't added for it."]}}